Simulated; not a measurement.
{"title": "Diffusion of Ni through Pd₂Si, as an interstitial", "series": ["Guests in Pd₂Si, between the sites", "Ni in silicides, between the sites"], "method": "Plane-wave PAW DFT in our DFT code, in a neutral periodic cell of the ideal crystal, of fixed size, at 0 K, with no zero-point energy or spin–orbit coupling. The learned potential PET-OMat-S 1.0 proposed starting structures, and gives none of the values. r²SCAN relaxed them with quicker settings: a 2×2×2 k-mesh, a smearing of 0.2 eV, coarser grids, larger cores for a host's late metals, and plane waves that fade out around 390 eV. r²SCAN's energies are single points at those structures, on a 6×6×5 mesh (interpolated from a coarser one) with that cutoff at 510 eV and a search for lower electronic and magnetic states, and are extrapolated from a smearing of 0.1 eV to none. PBEsol, RPBE and optB86b-vdW gave single points on the coarse mesh, with spin only where r²SCAN has moments and with those structures stretched to each one's own lattice, and take r²SCAN's correction for the mesh.", "search": "The potential found 12 forms and tried 56 paths between them. r²SCAN then made 23 relaxations, screened the saddles that could matter by single points, and made 25 climbing-image elastic bands, from bent starts. No saddle's vibrations were calculated. The search lets the guest push out a host atom that stays near, but adds no other defect to the ideal crystal. This is diffusion through the perfect lattice, while in a real film grain boundaries are often much faster.", "definitions": "The migration barrier is the highest saddle of the lowest path found on which the guest can travel without end, over the defect's lowest form. The highest saddle over the guest's own element is the solution energy plus the barrier. The guest comes from face-centred cubic Ni, whose atoms' moments, in μB, are 0.7 in r²SCAN, 0.6 in PBEsol, 0.7 in RPBE and 0.6 in optB86b-vdW. A relaxation volume is by how much the defect would swell the crystal at a fixed shape (which the bulk modulus also assumes), and directions are on the conventional cell's three axes.", "known_errors": "Interstitials' barriers in compounds haven't been checked against measurements. In tests, a final mesh 1.6 times as dense moved 9 barriers by 0.01 eV on average (0.4% of their size, and 0.03 eV at most), and 21 vacancies' formation energies by 0.03 eV on average (1.4% of their size, and 0.13 eV at most). Cells of twice the size moved 14 barriers by 0.09 eV on average (3.0% of their size, and 0.39 eV at most), and 12 vacancies' formation energies by 0.07 eV on average (2.3% of their size, and 0.29 eV at most). VASP in our DFT code's place moved 7 barriers by 0.01 eV on average (0.3% of their size, and 0.02 eV at most), and 4 vacancies' formation energies by 0.01 eV on average (0.3% of their size, and 0.02 eV at most). The search can miss a lower path or form. Of 53 routes that a test searched again, twice as hard and with other potentials, 4 ended with a saddle or a resting form over 0.1 eV lower, and 2 with one that much higher, by up to 23% of the barrier. ", "doubts": ["Some of these results are doubtful; see the notes after them."], "host": {"name": "Pd₂Si", "structure": "Fe₂P type", "space_group": "P-62m (189)", "r²SCAN lattice constants, Å": [6.468, 6.468, 3.505], "r²SCAN bulk modulus, GPa": 194, "supercell": "108 sites, at least 11.2 Å from their images", "formation energy, eV per atom": {"r²SCAN": -0.69, "PBEsol": -0.76, "RPBE": -0.66, "optB86b-vdW": -0.67}, "r²SCAN mean Bader charges, e": {"Pd": -0.38, "Si": 0.77}, "r²SCAN chemical potentials, in eV from the pure elements'": {"Pd-rich": {"Pd": 0.0, "Si": -2.08}, "Si-rich": {"Pd": -1.04, "Si": 0.0}}}, "values": {"migration barrier, eV": {"r²SCAN": 1.75, "PBEsol": 1.92, "RPBE": 1.53, "optB86b-vdW": 1.72}, "solution energy, eV": {"r²SCAN": 0.44, "PBEsol": 0.58, "RPBE": 0.36, "optB86b-vdW": 0.5}, "highest saddle over the guest's own element, eV": {"r²SCAN": 2.2, "PBEsol": 2.5, "RPBE": 1.89, "optB86b-vdW": 2.22}, "directions": "That barrier is for travel within the (0 0 1) plane or any equivalent.", "migration barrier in all three dimensions, eV": {"r²SCAN": 2.81, "PBEsol": 2.94, "RPBE": 2.64, "optB86b-vdW": 2.76}, "agreement": "r²SCAN, PBEsol, RPBE and optB86b-vdW put the migration barrier from 1.53 to 1.92 eV, a spread of 22% of r²SCAN's value."}, "rates": {"about": "Each is log₁₀ of a rate in s⁻¹, as ν exp(−E/kT) with that functional's energy. ν is 2.3 THz, the frequency in a sine-shaped well of the limiting hop's r²SCAN height, length and mass. That leaves out the entropy and the number of equivalent hops, which can add two or more decades, and an error of 0.1 eV is 0.75 decades at 400 °C.", "one interstitial's passages over the highest saddle": {"100 °C": {"r²SCAN": -11.3, "PBEsol": -13.5, "RPBE": -8.3, "optB86b-vdW": -10.8}, "400 °C": {"r²SCAN": -0.8, "PBEsol": -2.0, "RPBE": 0.9, "optB86b-vdW": -0.5}, "800 °C": {"r²SCAN": 4.1, "PBEsol": 3.4, "RPBE": 5.2, "optB86b-vdW": 4.3}}}, "the lowest form, in r²SCAN": {"form": "The guest is on a site of Pd, 0.09 Å from its centre. Empty or shared site: Pd (5.9 Å from the guest). An atom of Pd (4.6 Å from the guest) lies off the sites, 2.39 Å from an atom of Si. An atom of Pd (5.3 Å from the guest) lies off the sites, 2.36 Å from an atom of Si.", "guest's nearest atoms' distances, Å": {"Si": [2.3, 2.31, 2.36, 2.42], "Pd": [2.63, 2.71, 2.73, 2.74, 2.77, 2.82, 2.88, 2.91]}, "guest's Bader charge, e": -0.15, "guest's Bader volume, Å³": 11.3, "guest's moment, μB": 0.0, "relaxation volume, Å³": 13.1, "atoms around the guest (x y z from it, Å)": "Si -1.49 -1.75 -0.02; Si 1.63 0.01 -1.64; Si 1.53 0.08 1.79; Si -1.57 1.84 -0.03; Pd -0.13 1.91 1.81; Pd 0.24 2.11 -1.68; Pd 0.19 -2.05 1.79; Pd 0.38 -2.12 -1.69; Pd -2.18 0.11 -1.70; Pd -2.18 -0.10 1.80; Pd 2.49 -1.44 0.13; Pd 2.45 1.57 0.07; Pd -0.03 0.01 -3.50"}, "the highest saddle, in r²SCAN": {"on a hop in which": "the guest moves 2.93 Å, an atom of Pd moves 2.62 Å and an atom of Pd moves 2.02 Å", "guest's nearest atoms' distances, Å": {"Si": [2.25, 2.26], "Pd": [2.54, 2.68, 2.69, 2.7, 2.72, 2.79, 2.8]}, "guest's Bader charge, e": -0.11, "guest's Bader volume, Å³": 12.3, "guest's moment, μB": 0.0, "relaxation volume, Å³": 22.8, "atoms around the guest (x y z from it, Å)": "Si 0.95 0.20 2.03; Si 0.98 0.21 -2.02; Pd -2.37 0.21 0.86; Pd -0.65 1.94 -1.74; Pd 0.23 -2.02 -1.75; Pd 0.20 -2.03 1.77; Pd -0.57 2.00 1.76; Pd 2.38 -1.45 -0.04; Pd 1.66 2.25 -0.06; Si -2.22 -1.64 -1.72; Si -2.30 2.35 -0.04; Si -2.31 -1.88 1.82"}, "path": {"about": "Energies here are r²SCAN's with the quicker settings, over form A, which is the lowest with the final ones. These hops can be repeated without end, and each round advances the guest by 3.23 Å along [0 1 0] on average.", "forms": {"A": {"energy, eV": 0.0, "form": "The guest is on a site of Pd, 0.09 Å from its centre. Empty or shared site: Pd (5.9 Å from the guest). An atom of Pd (4.6 Å from the guest) lies off the sites, 2.39 Å from an atom of Si. An atom of Pd (5.3 Å from the guest) lies off the sites, 2.36 Å from an atom of Si."}, "B": {"energy, eV": 0.06, "form": "The guest lies off the sites, 1.75 Å from the nearest."}, "C": {"energy, eV": 0.39, "form": "The guest is on a site of Pd, 0.07 Å from its centre. Empty or shared site: Si (4.3 Å from the guest). An atom of Pd (3.0 Å from the guest) lies off the sites, 2.36 Å from an atom of Si. An atom of Si (4.9 Å from the guest) lies off the sites, 2.41 Å from an atom of Pd."}}, "hops": [{"from": "B", "to": "A", "in which": "the guest moves 2.93 Å, an atom of Pd moves 2.62 Å and an atom of Pd moves 2.02 Å", "top, eV": 1.84}, {"from": "A", "to": "C", "in which": "an atom of Pd moves 1.38 Å and an atom of Pd moves 1.37 Å", "top, eV": 0.45}, {"from": "C", "to": "C", "in which": "an atom of Pd moves 1.42 Å and an atom of Pd moves 1.42 Å", "top, eV": 0.66}, {"from": "C", "to": "A", "in which": "an atom of Pd moves 1.38 Å and an atom of Pd moves 1.37 Å", "top, eV": 0.45}, {"from": "A", "to": "B", "in which": "the guest moves 2.93 Å, an atom of Pd moves 2.62 Å and an atom of Pd moves 2.02 Å", "top, eV": 1.84}]}, "notes_on_the_results": {"doubts": ["With the highest saddle the whole cell distorts (its far half by 0.25 Å), so that energy may depend much on the cell's size."]}, "run_times": ["r²SCAN relaxation of the perfect supercell, in our DFT code (108 atoms): 83 s on 16 vCPUs (AMD EPYC).", "r²SCAN single points at the full cutoff, on the fine mesh with a search for lower electronic states, and on the coarse mesh, in our DFT code, 5 runs (108 to 109 atoms): 33 to 47 s each on one H100.", "single points in PBEsol, RPBE, optB86b-vdW, in our DFT code, 2 runs (108 to 109 atoms): 16 to 30 s each on one H100.", "relaxations of a reference crystal or molecule in each functional, in our DFT code, 8 runs (1 to 9 atoms): 6 to 66 s each on 8 vCPUs (AMD EPYC, AMD EPYC 9755, Intel Xeon).", "a search for forms and paths with the learned potential PET-OMat-S 1.0, which only proposes structures, 2 runs (109 atoms): 862 to 898 s each on 8 vCPUs (Intel Xeon).", "a stretch of the search for the lowest path, which is many r²SCAN relaxations and elastic bands, in our DFT code (109 atoms): 769 s on one H100."]}